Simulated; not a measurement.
{"formula": "Sr2Sb2O2Te3", "space_group": "C2/m", "property": "infrared spectrum", "method": {"name": "r²SCAN+rVV10, from the harmonic vibrations at Γ and the Born charges, with the response to a field in r²SCAN", "program": "dft", "known_error": "In our tests of r²SCAN on 200 measured infrared and Raman lines of 41 crystals, half of the frequencies were within 1.6% and nine in ten within 7%, soft ones worst, but no intensity was compared with a measurement."}, "notes": ["By symmetry, the optical modes are 8Ag + 4Bg, seen in Raman spectra alone; and 4Au + 8Bu, seen in infrared spectra alone.", "Only a few kinds of bond are examined in naming a mode's motion, so it may also stretch others.", "The lines are at their harmonic, transverse frequencies. Stability away from Γ wasn't calculated. Intensities are areas, averaged over directions and for a mole of the formula as it's written. A relative one has the largest as 100, and is null where symmetry forbids the line. Brackets give the direction of the field that is absorbed. Only the main shares of the kinetic energy are given.", "The values leave out spin–orbit coupling.", "The remaining notes are on the crystal's structure and ground state.", "Without spin–orbit coupling, a narrow gap in r²SCAN+rVV10 of a compound of Sb, Te, Hg or Tl can be too wide as well as too narrow."], "caution": "Some of these results are doubtful; see the notes after them.", "structure": {"cell": {"a": 13.977, "b": 4.225, "c": 9.596, "beta": 121.16}, "sites": [["Sr", "4i", 0.1167, 0, 0.4064], ["Sb", "4i", 0.3103, 0, 0.8535], ["O", "4i", 0.3122, 0, 0.6483], ["Te", "2a", 0, 0, 0], ["Te", "4i", 0.3706, 0, 0.2849]], "relaxed_in": "r²SCAN+rVV10", "starting_structure": "a guess, made by putting other elements into another crystal's structure, and relaxing or resizing it with learned potentials"}, "values": {"infrared_active_lines": 12, "strongest_line_cm-1": 52, "its_intensity_km_per_mol": 1978, "total_intensity_km_per_mol": 6559, "highest_polar_longitudinal_frequency_cm-1": 592, "lines": [{"frequency_cm-1": 51, "symmetry": "Bu (⊥ b)", "relative_intensity": 13, "raman_active": false, "kinetic_energy": "Te 71%, Sr 25%"}, {"frequency_cm-1": 52, "symmetry": "Au (∥ b)", "relative_intensity": 100, "raman_active": false, "kinetic_energy": "Te 51%, Sb 42%", "motion": "stretches Sb–Te"}, {"frequency_cm-1": 62, "symmetry": "Ag", "relative_intensity": null, "raman_active": true, "kinetic_energy": "Te 85%"}, {"frequency_cm-1": 66, "symmetry": "Bg", "relative_intensity": null, "raman_active": true, "kinetic_energy": "Te 50%, Sb 43%"}, {"frequency_cm-1": 78, "symmetry": "Ag", "relative_intensity": null, "raman_active": true, "kinetic_energy": "Te 55%, Sb 33%"}, {"frequency_cm-1": 85, "symmetry": "Au (∥ b)", "relative_intensity": 1, "raman_active": false, "kinetic_energy": "Sr 62%, Sb 23%"}, {"frequency_cm-1": 91, "symmetry": "Bu (⊥ b)", "relative_intensity": 5, "raman_active": false, "kinetic_energy": "Te 52%, Sr 35%"}, {"frequency_cm-1": 91, "symmetry": "Bg", "relative_intensity": null, "raman_active": true, "kinetic_energy": "Te 46%, Sb 28%, Sr 24%", "motion": "stretches Sb–Te"}, {"frequency_cm-1": 99, "symmetry": "Ag", "relative_intensity": null, "raman_active": true, "kinetic_energy": "Sb 53%, Sr 25%, Te 19%", "motion": "shifts SbO groups"}, {"frequency_cm-1": 100, "symmetry": "Bu (⊥ b)", "relative_intensity": 8, "raman_active": false, "kinetic_energy": "Te 70%, Sr 20%"}, {"frequency_cm-1": 110, "symmetry": "Au (∥ b)", "relative_intensity": 2, "raman_active": false, "kinetic_energy": "Te 90%", "motion": "stretches Sb–Te"}, {"frequency_cm-1": 113, "symmetry": "Bg", "relative_intensity": null, "raman_active": true, "kinetic_energy": "Sr 67%, Sb 28%"}, {"frequency_cm-1": 117, "symmetry": "Bu (⊥ b)", "relative_intensity": 14, "raman_active": false, "kinetic_energy": "Sb 50%, Te 40%", "motion": "stretches Sb–Te"}, {"frequency_cm-1": 120, "symmetry": "Ag", "relative_intensity": null, "raman_active": true, "kinetic_energy": "Sr 56%, Te 23%, Sb 20%"}, {"frequency_cm-1": 125, "symmetry": "Bu (⊥ b)", "relative_intensity": 20, "raman_active": false, "kinetic_energy": "Te 72%, Sb 20%", "motion": "stretches Sb–Te"}, {"frequency_cm-1": 153, "symmetry": "Ag", "relative_intensity": null, "raman_active": true, "kinetic_energy": "Sr 74%, Sb 23%"}, {"frequency_cm-1": 161, "symmetry": "Ag", "relative_intensity": null, "raman_active": true, "kinetic_energy": "Sb 52%, Sr 29%, Te 18%", "motion": "stretches Sb–Te"}, {"frequency_cm-1": 167, "symmetry": "Bu (⊥ b)", "relative_intensity": 5, "raman_active": false, "kinetic_energy": "Sr 56%, Sb 40%"}, {"frequency_cm-1": 297, "symmetry": "Au (∥ b)", "relative_intensity": 47, "raman_active": false, "kinetic_energy": "O 93%", "motion": "turns SbO groups"}, {"frequency_cm-1": 303, "symmetry": "Ag", "relative_intensity": null, "raman_active": true, "kinetic_energy": "O 97%", "motion": "turns SbO groups"}, {"frequency_cm-1": 310, "symmetry": "Bu (⊥ b)", "relative_intensity": 36, "raman_active": false, "kinetic_energy": "O 93%", "motion": "turns SbO groups"}, {"frequency_cm-1": 315, "symmetry": "Bg", "relative_intensity": null, "raman_active": true, "kinetic_energy": "O 97%", "motion": "turns SbO groups"}, {"frequency_cm-1": 540, "symmetry": "Bu (⊥ b)", "relative_intensity": 80, "raman_active": false, "kinetic_energy": "O 91%", "motion": "stretches Sb–O"}, {"frequency_cm-1": 581, "symmetry": "Ag", "relative_intensity": null, "raman_active": true, "kinetic_energy": "O 91%", "motion": "stretches Sb–O"}]}, "ground_state": {"method": "r²SCAN+rVV10", "program": "dft", "energy_above_hull_meV_per_atom": 0, "magnetic_order": "none"}, "notes_on_the_results": {"notes": ["The second strongest line, at 540 cm⁻¹, is 80% as strong as the strongest, so a small error could make them change places.", "The Born charges, as means over directions and each element's atoms, are 3.12 for Sr, 5.47 for Sb, −2.66 for O and −3.95 for Te. A line's dipole needn't follow from the mean Born charges, since their principal values run from 2.45 to 4.00 for Sr, from 2.44 to 8.66 for Sb, from −3.55 to −2.01 for O and from −6.33 to −1.17 for Te."]}, "run_times": {"this_property": ["r²SCAN+rVV10 finite-difference Γ-point phonons with their ground state (9 atoms, 189 k-points): 2.0 min on 16 vCPUs (AMD EPYC).", "r²SCAN DFPT permittivity and Born charges with their ground state (9 atoms, 189 k-points, further k-points of its own for the field's response): 88 s on 16 vCPUs (AMD EPYC).", "Together these used 56 vCPU-minutes."]}}